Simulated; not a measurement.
{"material": "Fd-3m Ge(110) on R-3c AlF₃(10-14)", "family": "junctions of semiconductors and insulators", "design": {"substrate": "AlF3", "film": "Ge", "fit": 1}, "method": "One abrupt interface between two stoichiometric slabs in vacuum, at 0 K, with the film strained to the substrate. Indices are on the axes of each space group's standard setting. Each crystal was relaxed beforehand in r²SCAN+rVV10 in VASP. The learned potential PET-MAD ranked its faces and endings, and with D3 chose the arrangement, and but for magnetic metals and some other magnets set the film's thinning and inner displacements and each slab's far face, which DFT holds as they are. r²SCAN+rVV10 in our DFT code (PAW, 480 eV, dipole correction) relaxed up to 6 Å on each side of the interface, and the same atoms of each slab alone, for up to three pairs of endings. The values are those of the pair with the highest work of separation less the cost of its two cuts, which is the potential's less what the bare slabs gain in DFT. Band edges are those of the unstrained bulk crystals in HSE06, plus any spin–orbit shift from r²SCAN in VASP, lined up by the atoms' potentials in each slab's middle, and followed to the interface along any field there.", "check_against_measurements": {"summary": "The valence offsets were compared with published measurements on 103 pairs, whatever face was measured, and the conduction offsets on 40, many of them derived from measured gaps. They were 0.91 and 0.93 eV off (root mean square). Half of the valence offsets were within 0.38 eV, but 19 missed by over 1 eV, and the worst by 3.9 eV. Sorted afterwards, those with a face that is said to be made neutral by a partly filled plane, or with a warning of a field, did no better than predicting no change, and those with a gap of over 6 eV were about 1.2 eV off. The work and the dipole are unchecked. About a fifth of the library was added after this comparison: most of its magnets, ordered alloys and semimetals, every crystal of over 24 atoms, and those with Pr, Nd or a noble gas.", "properties": {"valence offset": {"bar": "missed, with a mean error in a change of 0.92 eV, against a bar of 0.35 and 1.76 for predicting no change", "least_change_taken_as_resolved": "0.95 eV"}, "conduction offset": {"bar": "missed, with a mean error in a change of 0.70 eV, against a bar of 0.35 and 1.42 for predicting no change", "least_change_taken_as_resolved": "0.95 eV"}}}, "known_limit": "Our DFT code often warns that a k-mesh, which is shifted off Γ, lacks the crystal's symmetry. For 107 bulk crystals with that warning, the HSE06 gaps were within 0.1 eV of VASP's. Its effect on the slabs is untested.", "warnings": ["Nothing tests how far the two crystals would react in time, or whether this interface could be grown. Other faces, endings or oxygen contents can give very different values."], "caution": "Some of these results are doubtful; see the notes after them.", "substrate": {"formula": "AlF3", "space_group": "R-3c", "lattice_lengths_A": [4.795, 4.795, 12.48], "face": "(10-14)", "cells_in_the_ending": 1, "outer_planes_before_relaxing": "F₂, Al₂F₂ at 1.0 Å, F₂ at 2.0 Å, F₂ at 2.5 Å", "on_the_relaxed_bare_face": "each element's outermost atom lies at a depth of 0.0 Å for F and 1.5 Å for Al", "hse06_gap_eV": 10.75, "r2scan_rvv10_gap_without_spin_orbit_coupling_eV": 9.22, "spin_orbit_coupling_included": false, "bare_ionisation_energy_eV": 14.01, "bare_electron_affinity_eV": 3.26}, "film": {"formula": "Ge", "space_group": "Fd-3m", "lattice_lengths_A": [5.658, 5.658, 5.658], "face": "(110)", "cells_in_the_ending": 1, "outer_planes_before_relaxing": "Ge₂, Ge₂ at 2.0 Å", "note": "The lattice lengths are the unstrained crystal's, and the bare levels the strained film's.", "hse06_gap_eV": 0.67, "r2scan_rvv10_gap_without_spin_orbit_coupling_eV": 0.44, "spin_orbit_coupling_included": true, "bare_ionisation_energy_eV": 4.65, "bare_electron_affinity_eV": 3.98}, "fit": "3 cells of Ge(110) on 2 of AlF₃(10-14), with [1-1-2] along [20-2-1], in 66.4 Å² and 200 atoms; the film is strained by −0.1% and −2.1% in the plane and +0.9% along its normal", "values": {"valence_offset_eV": 7.66, "conduction_offset_eV": -2.41, "work_of_separation_J_per_m2": 0.51, "shortest_distance_across_A": 2.1, "interface_dipole_eV": -1.69, "alignment": "straddling (type I), with the lower conduction edge in Ge and the higher valence edge in Ge"}, "standard_errors": {}, "definitions": {"valence_offset_eV": "The film's valence edge less the substrate's.", "conduction_offset_eV": "The film's conduction edge less the substrate's.", "work_of_separation_J_per_m2": "The energy to part the interface into two relaxed slabs, with the film still strained.", "shortest_distance_across_A": "The shortest distance between an atom of the substrate and one of the film.", "interface_dipole_eV": "How far joining raises the film's levels against the substrate's, from where a common vacuum level puts them."}, "search": ["the learned potential PET-MAD, with D3's dispersion, relaxed 32 placings of 3 pairs of endings, and has a work of separation of 0.53 J/m² for this one", "AlF₃ ends, before relaxing and in one cell of its face, in F₂, Al₂F₂ at 1.0 Å, F₂ at 2.0 Å, F₂ at 2.5 Å", "Ge ends, before relaxing and in one cell of its face, in Ge₂, Ge₂ at 2.0 Å", "the far face of Ge, away from the interface, is capped with hydrogen, which the count of atoms includes"], "other_endings": ["in the same DFT with AlF₃ ending in F, F at 0.5 Å, Al₂F₂ at 1.5 Å, F₂ at 2.5 Å (the cut goes through a plane of F₂, and leaves it partly filled, with F), which ranks 0.04 J/m² behind: valence offset +7.69 eV, conduction offset −2.39 eV, dipole −1.73 eV and work of separation 0.48 J/m², with a bare ionisation energy of 14.06 eV for AlF₃ and Ge–F nearest across (its joined cell's furthest atom, of F, moved 2.71 Å; less sure, for a rearranged joined cell and a rearranged bare slab)", "in the same DFT with AlF₃ ending in F₂, Al₂F₂ at 1.5 Å, F₂ at 2.5 Å, F₂ at 3.0 Å, which ranks 0.07 J/m² behind: valence offset +7.40 eV, conduction offset −2.67 eV, dipole −2.03 eV and work of separation 0.43 J/m², with a bare ionisation energy of 14.09 eV for AlF₃ and Ge–F nearest across (its joined cell's furthest atom, of F, moved 2.96 Å; less sure, for a rearranged joined cell and a rearranged bare slab)"], "bonding": "shortest distance across 2.10 Å (Ge–F, the film's atom first); contacts within 1.17 times their covalent radii and 0.7 Å of both atoms' shortest: Ge–Al 3.0 per nm² at 2.67–2.80 Å", "structure": {"cell_A": [[0.0, 6.925, 0.0], [-9.59, 0.0, 0.0], [0.0, 0.0, 57.6]], "symbols": "F F Al Al F F F F F F Al Al F F F F F F Al Al F F F F F F Al Al F F F F F F Al Al F F F F F F Al Al F F F F F F Al Al F F F F F F Al Al F F F F F F Al Al F F F F F F Al Al F F F F F F Al Al F F F F F F Al Al F F F F F F Al Al F F F F F F Al Al F F F F F F Al Al F F F F F F Al Al F F F F Ge Ge Ge Ge Ge Ge Ge Ge Ge Ge Ge Ge Ge Ge Ge Ge Ge Ge Ge Ge Ge Ge H H Ge Ge Ge Ge Ge Ge Ge Ge Ge Ge Ge Ge Ge Ge Ge Ge Ge Ge Ge Ge Ge Ge H H Ge Ge Ge Ge Ge Ge Ge Ge Ge Ge Ge Ge Ge Ge Ge Ge Ge Ge Ge Ge Ge Ge H H", "substrate_atoms": 128, "positions_from_the_learned_potential_A": [[-1.68, 4.71, 7.21], [-3.16, 1.26, 7.23], [-2.44, 1.04, 8.7], [-2.36, 4.5, 8.69], [-1.9, 2.76, 8.8], [-2.89, 6.22, 8.79], [-3.87, 4.08, 9.55], [-0.92, 0.62, 9.55], [-3.39, 1.33, 10.16], [-1.4, 4.8, 10.15], [-9.57, 4.33, 11.12], [-0.02, 0.87, 11.12], [-4.29, 6.07, 11.14], [-0.5, 2.61, 11.14], [-1.47, 0.45, 12.09], [-3.32, 3.91, 12.09], [-0.93, 4.59, 12.64], [-3.86, 1.13, 12.64], [-2.4, 0.71, 13.62], [-2.4, 4.18, 13.62], [-1.91, 2.44, 13.62], [-2.88, 5.91, 13.62], [-3.84, 3.77, 14.61], [-0.96, 0.31, 14.61], [-3.35, 0.98, 15.11], [-1.44, 4.44, 15.11], [0.0, 4.03, 16.11], [-0.0, 0.57, 16.11], [-4.31, 5.76, 16.11], [-0.48, 2.3, 16.11], [-1.44, 0.16, 17.11], [-3.35, 3.63, 17.11], [-0.96, 4.3, 17.61], [-3.84, 0.83, 17.61], [-2.4, 0.43, 18.6], [-2.4, 3.89, 18.6], [-1.91, 2.16, 18.6], [-2.88, 5.62, 18.6], [-3.84, 3.48, 19.6], [-0.96, 0.02, 19.6], [-3.35, 0.69, 20.1], [-1.44, 4.15, 20.1], [0.0, 3.75, 21.1], [-0.0, 0.29, 21.1], [-4.31, 5.48, 21.1], [-0.48, 2.02, 21.1], [-1.47, 6.79, 22.05], [-3.32, 3.34, 22.05], [-0.93, 4.03, 22.64], [-3.86, 0.55, 22.64], [-2.38, 0.14, 23.55], [-2.41, 3.6, 23.55], [-1.89, 1.87, 23.57], [-2.89, 5.34, 23.61], [-3.89, 3.23, 24.48], [-0.91, 6.6, 24.48], [-3.27, 0.49, 25.13], [-1.47, 3.8, 25.12], [-0.04, 3.32, 25.98], [-4.73, 0.1, 26.0], [-4.29, 5.31, 26.06], [-0.54, 1.6, 26.1], [-1.53, 6.2, 26.91], [-3.25, 3.17, 26.92], [-6.47, 4.71, 7.21], [-7.95, 1.26, 7.23], [-7.24, 1.04, 8.7], [-7.15, 4.5, 8.69], [-6.69, 2.76, 8.8], [-7.68, 6.22, 8.79], [-8.67, 4.08, 9.55], [-5.72, 0.62, 9.55], [-8.19, 1.33, 10.16], [-6.2, 4.8, 10.15], [-4.77, 4.33, 11.12], [-4.82, 0.87, 11.12], [-9.09, 6.07, 11.14], [-5.3, 2.61, 11.14], [-6.27, 0.45, 12.09], [-8.12, 3.91, 12.09], [-5.73, 4.59, 12.64], [-8.66, 1.13, 12.64], [-7.19, 0.71, 13.62], [-7.19, 4.18, 13.62], [-6.71, 2.44, 13.62], [-7.68, 5.91, 13.62], [-8.63, 3.77, 14.61], [-5.75, 0.31, 14.61], [-8.15, 0.98, 15.11], [-6.24, 4.44, 15.11], [-4.8, 4.03, 16.11], [-4.8, 0.57, 16.11], [-9.11, 5.76, 16.11], [-5.28, 2.3, 16.11], [-6.24, 0.16, 17.11], [-8.15, 3.63, 17.11], [-5.75, 4.3, 17.61], [-8.63, 0.83, 17.61], [-7.19, 0.43, 18.6], [-7.19, 3.89, 18.6], [-6.71, 2.16, 18.6], [-7.68, 5.62, 18.6], [-8.63, 3.48, 19.6], [-5.75, 0.02, 19.6], [-8.15, 0.69, 20.1], [-6.24, 4.15, 20.1], [-4.8, 3.75, 21.1], [-4.8, 0.29, 21.1], [-9.11, 5.48, 21.1], [-5.28, 2.02, 21.1], [-6.24, 6.79, 22.15], [-8.15, 3.33, 22.14], [-5.72, 4.01, 22.63], [-8.66, 0.55, 22.64], [-7.24, 0.12, 23.62], [-7.15, 3.58, 23.61], [-6.69, 1.84, 23.64], [-7.7, 5.3, 23.63], [-8.56, 3.03, 24.64], [-5.83, 6.65, 24.69], [-8.17, 0.32, 25.21], [-6.24, 3.9, 25.17], [-4.68, 3.55, 26.07], [-0.11, 6.74, 26.07], [-9.09, 5.03, 26.0], [-5.26, 1.8, 26.02], [-5.08, 0.07, 27.71], [-8.99, 3.14, 27.59], [-2.48, 1.37, 49.16], [-1.69, 6.01, 49.16], [-2.47, 4.85, 47.17], [-4.9, 4.84, 47.17], [-2.47, 1.39, 45.15], [-1.7, 6.0, 45.15], [-2.48, 4.85, 43.14], [-1.7, 2.54, 43.14], [-2.48, 1.39, 41.12], [-1.7, 6.0, 41.12], [-2.48, 4.85, 39.1], [-4.9, 4.84, 39.1], [-2.48, 1.39, 37.08], [-1.7, 6.0, 37.08], [-2.48, 4.85, 35.07], [-1.7, 2.54, 35.06], [-2.47, 1.38, 33.08], [-1.72, 5.98, 33.03], [-2.52, 4.79, 31.02], [-4.95, 4.75, 30.85], [-2.27, 1.62, 28.82], [-1.48, 6.32, 29.43], [-1.93, 2.12, 50.39], [-2.25, 5.27, 50.39], [-5.68, 3.68, 49.16], [-4.89, 1.39, 49.16], [-5.67, 0.23, 47.17], [-8.1, 0.22, 47.17], [-5.67, 3.7, 45.15], [-4.9, 1.38, 45.15], [-5.67, 0.23, 43.14], [-4.9, 4.84, 43.14], [-5.67, 3.7, 41.12], [-4.9, 1.38, 41.12], [-5.67, 0.23, 39.1], [-8.1, 0.23, 39.1], [-5.67, 3.7, 37.08], [-4.9, 1.38, 37.08], [-5.67, 0.23, 35.07], [-4.9, 4.84, 35.06], [-5.65, 3.7, 32.99], [-4.89, 1.36, 33.06], [-5.66, 0.17, 31.07], [-8.08, 0.29, 30.97], [-5.66, 3.68, 28.63], [-4.69, 1.5, 29.29], [-5.12, 4.42, 50.39], [-5.45, 0.65, 50.39], [-8.88, 5.99, 49.16], [-8.09, 3.7, 49.16], [-8.87, 2.54, 47.17], [-1.7, 2.53, 47.17], [-8.87, 6.01, 45.15], [-8.09, 3.69, 45.15], [-8.87, 2.54, 43.14], [-8.1, 0.23, 43.14], [-8.87, 6.01, 41.12], [-8.1, 3.69, 41.12], [-8.87, 2.54, 39.1], [-1.7, 2.54, 39.1], [-8.87, 6.01, 37.08], [-8.1, 3.69, 37.08], [-8.87, 2.54, 35.07], [-8.1, 0.23, 35.06], [-8.87, 6.05, 33.01], [-8.08, 3.73, 33.07], [-8.88, 2.6, 31.08], [-1.72, 2.49, 31.05], [-8.72, 6.3, 28.77], [-8.01, 3.98, 29.23], [-8.32, 6.73, 50.39], [-8.64, 2.96, 50.39]], "relaxed_positions_A": [[-1.68, 4.71, 7.21], [-3.16, 1.26, 7.23], [-2.44, 1.04, 8.7], [-2.36, 4.5, 8.69], [-1.9, 2.76, 8.8], [-2.89, 6.22, 8.79], [-3.87, 4.08, 9.55], [-0.92, 0.62, 9.55], [-3.39, 1.33, 10.16], [-1.4, 4.8, 10.15], [-9.57, 4.33, 11.12], [-0.02, 0.87, 11.12], [-4.29, 6.07, 11.14], [-0.5, 2.61, 11.14], [-1.47, 0.45, 12.09], [-3.32, 3.91, 12.09], [-0.93, 4.59, 12.64], [-3.86, 1.13, 12.64], [-2.4, 0.71, 13.62], [-2.4, 4.18, 13.62], [-1.91, 2.44, 13.62], [-2.88, 5.91, 13.62], [-3.84, 3.77, 14.61], [-0.96, 0.31, 14.61], [-3.35, 0.98, 15.11], [-1.44, 4.44, 15.11], [0.0, 4.03, 16.11], [0.0, 0.57, 16.11], [-4.31, 5.76, 16.11], [-0.48, 2.3, 16.11], [-1.44, 0.16, 17.11], [-3.35, 3.63, 17.11], [-0.96, 4.3, 17.61], [-3.84, 0.83, 17.61], [-2.4, 0.43, 18.6], [-2.4, 3.89, 18.6], [-1.91, 2.16, 18.6], [-2.88, 5.62, 18.6], [-3.84, 3.48, 19.6], [-0.96, 0.02, 19.6], [-3.35, 0.69, 20.1], [-1.44, 4.15, 20.1], [0.0, 3.75, 21.1], [0.0, 0.29, 21.1], [-4.31, 5.48, 21.1], [-0.48, 2.02, 21.1], [-1.46, 6.8, 22.04], [-3.33, 3.34, 22.04], [-0.95, 4.03, 22.61], [-3.84, 0.55, 22.61], [-2.37, 0.14, 23.56], [-2.42, 3.61, 23.56], [-1.9, 1.88, 23.54], [-2.88, 5.35, 23.58], [-3.9, 3.26, 24.46], [-0.9, 6.61, 24.47], [-3.27, 0.49, 25.1], [-1.46, 3.8, 25.08], [-0.04, 3.3, 25.97], [-4.72, 0.11, 26.0], [-4.3, 5.33, 25.99], [-0.54, 1.59, 26.06], [-1.57, 6.2, 26.87], [-3.2, 3.23, 26.87], [-6.47, 4.71, 7.21], [-7.95, 1.26, 7.23], [-7.24, 1.04, 8.7], [-7.15, 4.5, 8.69], [-6.69, 2.76, 8.8], [-7.68, 6.22, 8.79], [-8.67, 4.08, 9.55], [-5.72, 0.62, 9.55], [-8.19, 1.33, 10.16], [-6.2, 4.8, 10.15], [-4.77, 4.33, 11.12], [-4.82, 0.87, 11.12], [-9.09, 6.07, 11.14], [-5.3, 2.61, 11.14], [-6.27, 0.45, 12.09], [-8.12, 3.91, 12.09], [-5.73, 4.59, 12.64], [-8.66, 1.13, 12.64], [-7.19, 0.71, 13.62], [-7.19, 4.18, 13.62], [-6.71, 2.44, 13.62], [-7.68, 5.91, 13.62], [-8.63, 3.77, 14.61], [-5.75, 0.31, 14.61], [-8.15, 0.98, 15.11], [-6.24, 4.44, 15.11], [-4.8, 4.03, 16.11], [-4.8, 0.57, 16.11], [-9.11, 5.76, 16.11], [-5.28, 2.3, 16.11], [-6.24, 0.16, 17.11], [-8.15, 3.63, 17.11], [-5.75, 4.3, 17.61], [-8.63, 0.83, 17.61], [-7.19, 0.43, 18.6], [-7.19, 3.89, 18.6], [-6.71, 2.16, 18.6], [-7.68, 5.62, 18.6], [-8.63, 3.48, 19.6], [-5.75, 0.02, 19.6], [-8.15, 0.69, 20.1], [-6.24, 4.15, 20.1], [-4.8, 3.75, 21.1], [-4.8, 0.29, 21.1], [-9.11, 5.48, 21.1], [-5.28, 2.02, 21.1], [-6.23, 6.8, 22.14], [-8.15, 3.34, 22.13], [-5.74, 4.01, 22.61], [-8.65, 0.54, 22.62], [-7.24, 0.13, 23.63], [-7.15, 3.59, 23.62], [-6.69, 1.85, 23.61], [-7.69, 5.31, 23.61], [-8.57, 3.04, 24.61], [-5.83, 6.69, 24.69], [-8.18, 0.31, 25.18], [-6.24, 3.9, 25.15], [-4.68, 3.57, 26.1], [-0.11, 6.73, 26.09], [-9.11, 5.02, 25.97], [-5.23, 1.81, 26.01], [-5.06, 0.05, 27.68], [-8.91, 3.09, 27.52], [-2.48, 1.4, 49.04], [-1.69, 6.04, 49.04], [-2.47, 4.88, 47.05], [-4.9, 4.87, 47.05], [-2.47, 1.42, 45.03], [-1.7, 6.02, 45.03], [-2.48, 4.88, 43.02], [-1.7, 2.56, 43.02], [-2.48, 1.42, 41.0], [-1.7, 6.03, 41.0], [-2.48, 4.88, 38.98], [-4.9, 4.87, 38.98], [-2.48, 1.42, 36.96], [-1.7, 6.03, 36.96], [-2.48, 4.88, 34.94], [-1.7, 2.56, 34.94], [-2.47, 1.41, 32.97], [-1.72, 6.02, 32.92], [-2.5, 4.8, 30.91], [-4.93, 4.79, 30.76], [-2.27, 1.65, 28.75], [-1.48, 6.37, 29.38], [-1.93, 2.14, 50.27], [-2.25, 5.29, 50.27], [-5.68, 3.71, 49.04], [-4.89, 1.42, 49.04], [-5.67, 0.26, 47.05], [-8.09, 0.25, 47.05], [-5.67, 3.72, 45.03], [-4.9, 1.41, 45.03], [-5.67, 0.26, 43.02], [-4.9, 4.87, 43.02], [-5.67, 3.72, 41.0], [-4.9, 1.41, 41.0], [-5.67, 0.26, 38.98], [-8.1, 0.25, 38.98], [-5.67, 3.72, 36.96], [-4.9, 1.41, 36.96], [-5.67, 0.26, 34.94], [-4.9, 4.87, 34.94], [-5.65, 3.73, 32.88], [-4.89, 1.4, 32.95], [-5.66, 0.19, 30.98], [-8.06, 0.33, 30.88], [-5.68, 3.69, 28.58], [-4.65, 1.56, 29.29], [-5.12, 4.45, 50.27], [-5.45, 0.68, 50.27], [-8.87, 6.02, 49.04], [-8.09, 3.73, 49.04], [-8.87, 2.57, 47.05], [-1.7, 2.56, 47.05], [-8.87, 6.03, 45.03], [-8.09, 3.72, 45.03], [-8.87, 2.57, 43.02], [-8.1, 0.25, 43.02], [-8.87, 6.03, 41.0], [-8.1, 3.72, 41.0], [-8.87, 2.57, 38.98], [-1.7, 2.56, 38.98], [-8.87, 6.03, 36.96], [-8.1, 3.72, 36.96], [-8.87, 2.57, 34.94], [-8.1, 0.25, 34.94], [-8.88, 6.07, 32.89], [-8.07, 3.76, 32.96], [-8.88, 2.63, 30.98], [-1.7, 2.52, 30.97], [-8.74, 6.33, 28.69], [-8.01, 4.02, 29.17], [-8.32, 6.76, 50.27], [-8.64, 2.99, 50.27]], "largest_force_eV_per_A": 0.084}, "notes_on_the_results": {"warnings": ["The joined cell has rearranged, moving an atom of F in AlF₃ by 1.4 Å, and another search could end elsewhere."]}, "run_times": ["structure search with the learned potential PET-MAD and D3 (200 atoms): 795 s on 16 vCPUs (Intel Xeon).", "r²SCAN+rVV10 potentials and edges of a bulk crystal in our DFT code, 2 runs (2 to 8 atoms): 3 to 9 s each on 16 vCPUs (AMD EPYC).", "HSE06 band edges of a bulk crystal in our DFT code, 2 runs (2 to 8 atoms): 4 to 10 s each on 16 vCPUs (AMD EPYC, Intel Xeon).", "r²SCAN+rVV10 relaxation of a slab in our DFT code, 7 runs (72 to 200 atoms): 49 to 1,063 s each on 16 vCPUs (AMD EPYC, Intel Xeon).", "r²SCAN+rVV10 single point of a slab in our DFT code, 7 runs (72 to 200 atoms): 35 to 373 s each on 16 vCPUs (AMD EPYC, Intel Xeon)."]}